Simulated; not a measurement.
{"reaction": "Rh(C2H4)2(acac) + Si2H6 → Rh(C2H4)2(SiH3) + SiH3OC(CH3)(CHC(CH3)(O))", "what": "Silylation in the gas: acac on Rh changes places with SiH3 on the Si of Si2H6.", "abbreviations": {"acac": "acetylacetonate, C5H7O2"}, "about": "One reaction of two uncharged molecules in the gas. The first is a precursor for atomic layer or chemical vapour deposition, a fragment of one or the product of its earlier exchanges, and the other a co-reactant, etchant, by-product or radical that it may meet. Such reactions run where doses overlap, and are only analogues of those on a surface. The reaction was listed by rule, so the same pair may react faster in another way, and its molecules may never have been made. Each is taken as a monomer, though some, such as BH3 and many of Al's, dimerise. Formulas show which atoms are joined, and no multiple bonds.", "method": {"program": "PySCF 2.15.1, in Gaussian basis sets with density fitting. Elements beyond Kr have scalar-relativistic core potentials, and lighter ones no relativity.", "search": "The learned potential OrbMol-v2 searched each molecule's shapes, conformers and spins. It sought the path from random guesses with the bonds half made, and by drawing the free molecules together, and followed each saddle down on both sides. Isomers of one complex are taken to interconvert freely.", "structures": "The lowest few forms of each molecule and the lowest path's saddles were relaxed in ωB97X-D3(BJ), in def2-TZVP with def2-SVP on C and H. So were that path's intermediates, and the reactants' complex and the deepest one where the potential binds them by over 34 kJ/mol, in one whole spin. That functional also gave the harmonic vibrations (by finite differences), the dipoles, the Mayer bond orders and the Hirshfeld charges, whose free atoms are spherical, spin-restricted Hartree–Fock ones.", "energies": "Single points on those structures in def2-TZVPD, with no counterpoise correction. ωB97M-V is the main method, and each molecule has the spin that is lowest in it. Open shells are unrestricted, and so is a singlet saddle, pair's complex or molecule with a partly filled d shell, where ωB97X-D3(BJ) finds that lower. Those states were tested for stability only in that functional, from which the others start. The d⁰ molecules of Cr, Ru and Os were tested too, unless a doubt says otherwise, but are taken as open shells only where all four functionals prefer that by 8 kJ/mol or more, since exact exchange favours it. Other singlet molecules are restricted and untested. r²SCAN has no exact exchange, and usually puts barriers too low. Spin–orbit coupling is left out, but for the levels of free O, OH and halogen atoms, which are from separate first-order PBE0 runs in our DFT code.", "thermal_terms": "Ideal gases at 1 bar, of rigid rotors with unscaled harmonic vibrations, each in one conformer. The entropy of modes under about 100 cm⁻¹ is damped by Grimme's formula. All the methods share these terms.", "rates": "Transition-state theory from the free reactants over each saddle, with Eckart's tunnelling. That is in series with their meeting, as hard spheres 5 Å across, and with the products' parting, by detailed balance with such a meeting (or for a single product, with its falling apart at kT/h). They're forward rates, in the limit of high pressure, with any complex in a steady state. An error of 10 kJ/mol changes one eightfold at 300 °C. The shared entropies' error can be tenfold too, and isn't in the spread."}, "known_errors": ["Against measurements on small molecules, ωB97M-V missed three of our five marks. Its reaction enthalpies are off by 7 kJ/mol on average (8%) in 27 cases with no transition metal, which passed, and by 20 (24%) in 14 with one, which missed. Its 16 rates of abstraction are off threefold on average, which passed. Its 12 other rates are off twentyfold, and their changes between like cases by 106%, which missed. The worst are its only two of transition metals: Ti(NMe2)4 with NH3 is ten million times too slow, for no known reason, and Fe(CO)4 with H2, which changes spin, 20,000 times too fast. Its 20 activation energies are off by 7 kJ/mol (42%), which missed. In that order CCSD(T), which lacks that Ti case, is off by 6%, 16%, elevenfold, eightfold and 21%. Four more cases have no calculated rate. Nearly all the rates are of silanes and germanes, and none is of Mo, W, Ru, Rh or Ir, nor of an exchange between centres, a silylation, an addition to an oxo or a transfer of O.", "In 47 random cases with a rate, most of them small, a separate search from other random starts gave one over ten times higher in 1 (2%), by 300,000 times, and over ten times lower in 2.", "DFT refines only the potential's lowest saddle for a stage, unless that fails. "], "molecules": {"Rh(C2H4)2(acac)": {"spin": "singlet", "reacting_bonds": ["Rh–O 2.05 Å, order 0.36; summed over that group's 2 donor atoms, 0.72"], "charges_e": ["Rh +0.36"], "dipole_D": 1.29, "symmetry_number": 2}, "Si2H6": {"spin": "singlet", "reacting_bonds": ["Si–Si 2.33 Å, order 0.95"], "charges_e": ["Si +0.20"], "dipole_D": 0.0, "symmetry_number": 6}, "Rh(C2H4)2(SiH3)": {"spin": "singlet", "reacting_bonds": ["Rh–Si 2.22 Å, order 1.11"], "charges_e": ["Rh +0.26"], "dipole_D": 2.03, "symmetry_number": 1}, "SiH3OC(CH3)(CHC(CH3)(O))": {"spin": "singlet", "reacting_bonds": ["Si–O 1.70 Å, order 0.90; summed over that group's 2 donor atoms, 1.13"], "charges_e": ["Si +0.35"], "dipole_D": 3.84, "symmetry_number": 1}}, "reaction_enthalpy_at_298_K_kJ_mol": {"ωB97M-V": 24.5, "PW6B95-D3(BJ)": 22.9, "PBE0-D3(BJ)": 29.7, "r²SCAN-D4": 37.2, "range": "14.3 kJ/mol, 50% of their mean size", "signs": "agree"}, "of_which_zero_point_kJ_mol": -0.2, "reaction_entropy_at_298_K_J_mol_K": 36.9, "ωB97M-V_reaction_free_energy_at_1_bar_kJ_mol": {"100 °C": 10.7, "200 °C": 7.0, "300 °C": 3.3, "400 °C": -0.4}, "paths": [{"whole_spin": "singlet", "tries": 388, "path": "The lowest found. A lower one may exist.", "another_search": "Those tries were in two searches, of which the other found no path.", "stages": [{"imaginary_mode_cm-1": "152i", "enthalpy_over_the_free_reactants_at_298_K_kJ_mol": {"ωB97M-V": 50.0, "PW6B95-D3(BJ)": 43.0, "PBE0-D3(BJ)": 49.4, "r²SCAN-D4": 48.3, "range": "7.0 kJ/mol, 15% of their mean size", "signs": "agree"}, "of_which_zero_point_kJ_mol": 8.6, "entropy_at_298_K_J_mol_K": -176.3, "parting": ["Rh–O 2.04 Å, order 0.38; summed over that group's 2 donor atoms, 0.70", "Si–Si 2.41 Å, order 0.82"], "forming": ["Rh–Si 2.70 Å, order 0.32", "Si–O 2.87 Å, order 0.00"], "other_bonds_between_the_two": ["Rh–Si 2.87 Å, order 0.21"], "charge_on_the_first_reactants_atoms_e": 0.14, "structure_Å": "Rh 0.00 0.00 0.00; C -0.76 1.26 -1.49; H -0.79 2.28 -1.09; H -1.68 0.93 -1.98; C 0.50 0.73 -1.88; H 0.55 -0.04 -2.66; H 1.40 1.34 -1.78; C -1.41 -1.48 -0.75; H -1.95 -1.08 -1.62; H -2.05 -1.82 0.06; C -0.12 -1.96 -0.87; H 0.40 -1.95 -1.84; H 0.30 -2.62 -0.11; C 2.16 3.31 1.81; H 1.27 3.80 2.23; H 2.99 3.40 2.51; H 2.40 3.82 0.87; C 1.81 1.86 1.52; O 0.86 1.72 0.68; C 2.53 0.84 2.15; H 3.33 1.15 2.83; C 2.34 -0.54 1.95; C 3.24 -1.52 2.67; H 4.04 -1.03 3.23; H 3.67 -2.22 1.94; H 2.62 -2.11 3.36; O 1.45 -1.06 1.22; Si -2.12 0.98 1.34; H -3.19 0.58 0.39; H -1.54 2.30 1.00; H -2.84 1.27 2.63; Si -1.12 -0.88 2.50; H -0.18 -0.37 3.53; H -0.66 -2.17 1.95; H -2.41 -1.20 3.17"}, {"saddle_between": "an intermediate that of the reacting bonds has only the old Rh–O and the new Rh–Si and the products' complex, by descents on the potential, whose saddle is like this one", "imaginary_mode_cm-1": "148i", "enthalpy_over_the_free_reactants_at_298_K_kJ_mol": {"ωB97M-V": 25.6, "PW6B95-D3(BJ)": 26.2, "PBE0-D3(BJ)": 40.2, "r²SCAN-D4": 39.4, "range": "14.6 kJ/mol, 44% of their mean size", "signs": "agree"}, "of_which_zero_point_kJ_mol": 6.4, "entropy_at_298_K_J_mol_K": -171.4, "parting": ["Rh–O 2.21 Å, order 0.16; summed over that group's 2 donor atoms, 0.40", "Si–Si 3.03 Å, order 0.10"], "forming": ["Rh–Si 2.27 Å, order 0.96", "Si–O 1.81 Å, order 0.66"], "other_bonds_between_the_two": ["Rh–Si 2.51 Å, order 0.54"], "charge_on_the_first_reactants_atoms_e": 0.17, "structure_Å": "Rh 0.00 0.00 0.00; C -0.84 -2.30 0.76; H 0.13 -2.69 1.07; H -1.28 -2.72 -0.15; C -1.52 -1.41 1.51; H -2.52 -1.07 1.23; H -1.12 -1.04 2.46; C -0.20 -0.76 -1.90; H -0.21 -1.85 -1.90; H 0.46 -0.35 -2.68; C -1.37 -0.02 -1.53; H -2.28 -0.57 -1.24; H -1.58 0.94 -2.02; C 0.51 2.99 3.34; H -0.48 2.93 3.80; H 1.28 3.16 4.11; H 0.50 3.85 2.65; C 0.80 1.73 2.57; O -0.18 1.27 1.80; C 2.00 1.09 2.70; H 2.70 1.51 3.42; C 2.44 -0.11 2.01; C 3.76 -0.70 2.46; H 3.96 -1.63 1.92; H 3.75 -0.88 3.55; H 4.56 0.03 2.26; O 1.83 -0.67 1.09; Si -1.28 2.07 0.61; H -2.57 1.40 0.87; H -1.26 2.65 -0.77; H -1.31 3.36 1.38; Si 1.23 1.61 -1.03; H 1.34 2.84 -0.16; H 0.72 2.08 -2.34; H 2.64 1.15 -1.24"}], "lowest_complexes_found": [{"what": "the products' complex", "enthalpy_over_the_free_reactants_at_298_K_kJ_mol": {"ωB97M-V": -128.0, "PW6B95-D3(BJ)": -116.1, "PBE0-D3(BJ)": -124.5, "r²SCAN-D4": -118.2, "range": "11.9 kJ/mol, 10% of their mean size", "signs": "agree"}, "entropy_at_298_K_J_mol_K": -170.6, "parting": ["Rh–O 3.33 Å, order 0.00", "Si–Si 3.91 Å, order 0.06"], "forming": ["Rh–Si 2.30 Å, order 0.96", "Si–O 1.78 Å, order 0.79; summed over that group's 2 donor atoms, 1.55"], "other_bonds_between_the_two": ["Rh–Si 2.23 Å, order 0.76", "Rh–H 1.66 Å, order 0.40", "Rh–H 1.84 Å, order 0.32"], "charge_on_the_first_reactants_atoms_e": 0.17}, {"what": "an intermediate that of the reacting bonds has only the old Rh–O and the new Rh–Si", "enthalpy_over_the_free_reactants_at_298_K_kJ_mol": {"ωB97M-V": -58.4, "PW6B95-D3(BJ)": -47.1, "PBE0-D3(BJ)": -43.2, "r²SCAN-D4": -51.2, "range": "15.2 kJ/mol, 30% of their mean size", "signs": "agree"}, "entropy_at_298_K_J_mol_K": -161.4, "parting": ["Rh–O 2.05 Å, order 0.46; summed over that group's 2 donor atoms, 0.82", "Si–Si 2.95 Å, order 0.15"], "forming": ["Rh–Si 2.32 Å, order 0.91", "Si–O 2.78 Å, order 0.00"], "other_bonds_between_the_two": ["Rh–Si 2.33 Å, order 0.84"], "charge_on_the_first_reactants_atoms_e": 0.23}]}], "rates": {"°C": [100, 200, 300, 400], "log10_rate_constant_cm3_per_molecule_and_s": {"ωB97M-V": [-22.7, -21.0, -19.9, -19.1], "PW6B95-D3(BJ)": [-21.7, -20.2, -19.3, -18.6], "PBE0-D3(BJ)": [-22.6, -21.0, -19.9, -19.1], "r²SCAN-D4": [-22.4, -20.8, -19.8, -19.0], "range": [1.0, 0.8, 0.6, 0.5]}, "ωB97M-V_log10_chance_per_collision": [-13.2, -11.6, -10.5, -9.7], "ωB97M-V_limited_at_300_°C_by": "a saddle", "ωB97M-V_tunnelling_factor_at_the_highest_saddle": [1.0, 1.0, 1.0, 1.0]}, "doubts": ["Some of these results are doubtful; see the notes after them."], "notes_on_the_results": {"doubts": ["Only one of the two searches found the lowest saddle, and it found no other near it. So this pair's saddles are easily missed, and a far lower one may exist.", "At 100 °C and 1 bar a complex's free energy in ωB97M-V is 64 kJ/mol under both the free reactants' and the products'. So once collisions have cooled it the pair can be held there, and the products may come far more slowly than this rate, which counts only free reactants."]}, "run_times": ["search over shapes, conformers and spins, with the learned potential OrbMol-v2 (27 atoms): 146 s on 16 vCPUs (AMD EPYC).", "ωB97X-D3(BJ) relaxations and vibrations, and single points in four functionals, in PySCF (27 atoms): 2,553 s on 16 vCPUs (Intel Xeon).", "search over shapes, conformers and spins, with the learned potential OrbMol-v2, 3 runs (8 to 18 atoms): 16 to 99 s each on 4 vCPUs (AMD EPYC, Intel Xeon).", "ωB97X-D3(BJ) relaxations and vibrations, and single points in four functionals, in PySCF (8 atoms): 60 s on 4 vCPUs (AMD EPYC).", "ωB97X-D3(BJ) relaxations and vibrations, and single points in four functionals, in PySCF, 2 runs (17 to 18 atoms): 952 to 1,234 s each on 8 vCPUs (AMD EPYC).", "search for a reaction's path, with the learned potential OrbMol-v2, 2 runs (35 atoms): 3,307 to 5,871 s each on 16 vCPUs (AMD EPYC).", "ωB97X-D3(BJ) relaxation of a complex, its vibrations, and single points in four functionals, in PySCF, 3 runs (35 atoms): 5,476 to 7,347 s each on 16 vCPUs (AMD EPYC).", "ωB97X-D3(BJ) saddle search and vibrations, and single points in four functionals, in PySCF, 2 runs (35 atoms): 6,874 to 6,885 s each on 16 vCPUs (AMD EPYC, Intel Xeon)."]}